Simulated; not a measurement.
{"property": "binding of a point defect to a dislocation", "host": "W", "host_structure": "bcc", "dislocation": "1/2⟨111⟩ screw dislocation", "burgers_vector": "1/2⟨111⟩, 2.73 Å long", "line": "⟨111⟩", "defect": "Sn in place of W", "series": ["Substitutes for W, and its vacancy, at the 1/2⟨111⟩ screw dislocation in W, by defect", "Sn in place of W at the dislocations of W, by dislocation", "Substitutional Sn at the 1/2⟨111⟩ screw dislocation in bcc elements, by host"], "definition": "The defect's energy in the perfect crystal less that at its best place found at the core, each over the same cell without it, so that a positive value means attraction. The defect is defined by the atoms added and removed, and may take any shape.", "cell": "A periodic cell of 693 atoms, 8.2 Å long along the line, has two straight dislocations of opposite sign. Each lies 24 Å from the nearest other, and the cell was strained to cancel its mean normal stresses across the line, which leaves shear stresses of up to 0.2 GPa. One dislocation takes the defect.", "method": "Plane-wave PAW DFT in our DFT code, at 0 K, with no vibrations or spin–orbit coupling. Every run has a cutoff of 330 eV (the middle of its fade, and below the program's default for many elements), with our DFT code's larger frozen core for W, and Gaussian smearing of 0.25 eV. PBEsol relaxed the structures, at its own lattice. The values in r²SCAN and RPBE are single points on those, scaled to each one's own volume. Each supercell's energy follows our DFT code's search for lower electronic states, magnetic ones included. The reference is a perfect supercell of 216 atoms with the same length along the line. Forces are under 0.02 eV/Å, with the atoms over 11 Å across the line from the defect held, on a 1×1×2 k-mesh that is shifted by a quarter step. Half-shifted meshes of 2×2×8 and 3×3×8 in the two cells, run from the same moments with no new search, change PBEsol's binding by -0.03 eV, which is added to each method's value. They also decide between places within 0.08 eV.", "search": "At the core the learned potential PET-MAD made 22 relaxations, from unlike sites and from random leaps. DFT relaxed 4 structures: the lowest of those and some sites picked for their strain or bonding. The perfect crystal was searched likewise, with 1 in DFT.", "known_errors": "This kind of calculation narrowly missed its check against measurements. r²SCAN gave 9 of 13 bindings within a factor of 1.5 (median error 18%), while H in Al, N in Fe, O in Ta and Ag in Al were 36 to 70% too weak. Differences between like cases had 13 of 16 signs right, but a median error of 53%, where 50% was allowed. That covers only the hosts Al, Fe, Ni, Cu, Ag, Ta and W. In a test with embedded-atom potentials, this cell bound a vacancy 0% more strongly in W and 6% more strongly in Fe than a cell over twice as wide. In 5 DFT repeats, a line at least half as long again changed the binding by 0.015 eV (3%) on average. In 11 random cases, a search twice as wide and from another seed changed none by over 0.03 eV (3%). On nine bindings in Al, Cu, Mo and W, eight of them in smaller cells, r²SCAN in VASP differed by 0.012 eV (2%) on average, and by at most 0.035 eV (9%). On 27 in Al, Nb and Ta it differed by 0.029 eV (4%) on average, and most for Fe, whose moments differed too: by 0.12 eV (14%) in Ta, and by 0.23 eV in Nb, where our DFT code found no binding. In 58 tests of r²SCAN, PBEsol and RPBE on small cells, these settings gave forces within 0.5% of those at 600 eV with the default cores.", "binding_energy_eV": {"PBEsol": 0.8, "r²SCAN": 0.85, "RPBE": 0.8}, "agreement": "All find attraction. They span 0.05 eV, or 6% of their mean size.", "by_place": {"about": "PBEsol's binding at each unlike place that it relaxed, on the relaxations' mesh, plus the finer meshes' change of the best place's binding. So the other rows can be 0.1 eV off.", "columns": ["x from the core's middle (Å)", "y", "the clean site's volume (% over the crystal's)", "nearest atoms", "binding (eV)"], "rows": [[0.0, 1.5, 3.4, "12 W at 2.72–3.26 Å", 0.8], [2.6, 1.5, 1.4, "12 W at 2.73–3.20 Å", 0.52], [-14.2, -9.7, 0.1, "14 W at 2.79–3.17 Å", 0.03], [-12.9, -12.0, 0.1, "14 W at 2.79–3.16 Å", 0.03, "between the dislocations"]]}, "structures_in_PBEsol": {"about": "Of the main states. Atoms are given in Å from the guest, with z along the line, and at the core y normal to {110}. The crystal's nearest neighbours are 2.73 Å apart. A Löwdin charge depends on its basis, and suits only a comparison of the two places.", "clean_core": {"atoms_unlike_the_crystal's_by_common_neighbour_analysis_in_2.73_ang_of_line": {"other": 3}}, "at_the_core": {"ang_from_the_core's_middle": 1.5, "clean_site's_Voronoi_volume_percent_over_the_crystal's": 3.4, "nearest_atoms": "12 W at 2.72–3.26 Å", "ang_off_its_site": 0.02, "host_atoms_that_moved_over_0.3_bonds": 0, "Lowdin_charge_e": -0.31, "moment_added_to_the_cell_muB": 0.0, "atoms": ["Sn 0.00 0.00 0.00", "W 2.69 -0.02 0.38", "W -2.69 -0.02 -0.38", "W 1.33 -2.30 0.90", "W -1.33 -2.30 -0.89", "W 0.06 -0.01 -2.82", "W -0.06 0.00 2.82", "W -1.35 2.23 1.11", "W 1.35 2.23 -1.11", "W -1.29 2.20 -1.64", "W 1.29 2.20 1.64", "W 1.33 -2.31 -1.86", "W -1.33 -2.31 1.87", "W 2.67 -0.03 -2.35", "W -2.67 -0.03 2.36", "W -2.63 -0.03 -3.12", "W 2.63 -0.03 3.12"]}, "in_the_perfect_crystal": {"nearest_atoms": "14 W at 2.79–3.15 Å", "ang_off_its_site": 0.0, "host_atoms_that_moved_over_0.3_bonds": 0, "Lowdin_charge_e": -0.28, "moment_added_to_the_cell_muB": 0.0, "atoms": ["Sn 0.00 0.00 0.00", "W 0.00 0.00 -2.79", "W 0.00 0.00 2.79", "W -2.63 0.00 -0.93", "W 2.63 0.00 0.93", "W 1.32 -2.28 -0.93", "W -1.32 -2.28 0.93", "W 1.32 2.28 -0.93", "W -1.32 2.28 0.93", "W -1.28 2.23 -1.82", "W 2.57 0.00 -1.82", "W -1.29 -2.22 -1.82", "W 1.28 -2.23 1.82", "W -2.57 0.00 1.82", "W 1.29 2.23 1.82"]}}, "run_times": ["PBEsol relaxation of the host alone in the dipole's cell, with a search for lower electronic states, in our DFT code (693 atoms): 180 s on one H200.", "a search of a defect's sites and shapes, with the learned potential PET-MAD, 2 runs (216 to 693 atoms): 70 to 146 s each on 16 vCPUs (AMD EPYC).", "PBEsol relaxation of the defect in the dipole's cell, with a search for lower electronic states, in our DFT code, 2 runs (693 atoms): 161 to 176 s each on one H200.", "PBEsol relaxation of the defect in the dipole's cell, with a search for lower electronic states, in our DFT code, 2 runs (693 atoms): 164 to 169 s each on one H100.", "PBEsol single point of the host alone in the dipole's cell, on a finer mesh, in our DFT code (693 atoms): 131 s on one H100.", "PBEsol single point of the defect in the dipole's cell, on a finer mesh, in our DFT code (693 atoms): 145 s on one H100.", "r²SCAN single point of the defect in the dipole's cell, with a search for lower electronic states, in our DFT code (693 atoms): 252 s on one H100.", "r²SCAN single point of the host alone in the dipole's cell, with a search for lower electronic states, in our DFT code (693 atoms): 254 s on one H200.", "RPBE single point of the defect in the dipole's cell, with a search for lower electronic states, in our DFT code (693 atoms): 146 s on one H200.", "RPBE single point of the host alone in the dipole's cell, with a search for lower electronic states, in our DFT code (693 atoms): 140 s on one H200.", "PBEsol relaxation of the host alone in the perfect supercell, with a search for lower electronic states, in our DFT code (216 atoms): 1,036 s on 8 vCPUs (AMD EPYC).", "PBEsol relaxation of the defect in the perfect supercell, with a search for lower electronic states, in our DFT code (216 atoms): 1,258 s on 8 vCPUs (AMD EPYC).", "PBEsol single point of the host alone in the perfect supercell, on a finer mesh, in our DFT code (216 atoms): 25 s on one H200.", "PBEsol single point of the defect in the perfect supercell, on a finer mesh, in our DFT code (216 atoms): 24 s on one H100.", "r²SCAN single point of the defect in the perfect supercell, with a search for lower electronic states, in our DFT code (216 atoms): 2,117 s on 8 vCPUs (AMD EPYC).", "r²SCAN single point of the host alone in the perfect supercell, with a search for lower electronic states, in our DFT code (216 atoms): 1,299 s on 8 vCPUs (AMD EPYC).", "RPBE single point of the defect in the perfect supercell, with a search for lower electronic states, in our DFT code (216 atoms): 1,296 s on 8 vCPUs (AMD EPYC).", "RPBE single point of the host alone in the perfect supercell, with a search for lower electronic states, in our DFT code (216 atoms): 767 s on 8 vCPUs (AMD EPYC)."]}